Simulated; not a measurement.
{"reaction": "WOCl4 + Si2H6 → W(SiH3O)(SiH3)Cl4", "what": "Addition in the gas: the Si–SiH3 bond of Si2H6 adds across W=O, with SiH3 going to W.", "about": "One reaction of two uncharged molecules in the gas. The first is a precursor for atomic layer or chemical vapour deposition, a fragment of one or the product of its earlier exchanges, and the other a co-reactant, etchant, by-product or radical that it may meet. Such reactions run where doses overlap, and are only analogues of those on a surface. The reaction was listed by rule, so the same pair may react faster in another way, and its molecules may never have been made. Each is taken as a monomer, though some, such as BH3 and many of Al's, dimerise. Formulas show which atoms are joined, and no multiple bonds.", "method": {"program": "PySCF 2.15.1, in Gaussian basis sets with density fitting. Elements beyond Kr have scalar-relativistic core potentials, and lighter ones no relativity.", "search": "The learned potential OrbMol-v2 searched each molecule's shapes, conformers and spins. It sought the path from random guesses with the bonds half made, and by drawing the free molecules together, and followed each saddle down on both sides. Isomers of one complex are taken to interconvert freely.", "structures": "The lowest few forms of each molecule and the lowest path's saddles were relaxed in ωB97X-D3(BJ), in def2-TZVP with def2-SVP on C and H. So were that path's intermediates, and the reactants' complex and the deepest one where the potential binds them by over 34 kJ/mol, in one whole spin. That functional also gave the harmonic vibrations (by finite differences), the dipoles, the Mayer bond orders and the Hirshfeld charges, whose free atoms are spherical, spin-restricted Hartree–Fock ones."}, "no_result": "No minimum was found in which W(SiH3O)(SiH3)Cl4 stays as it's written. In ωB97X-D3(BJ) the lowest of its 3 starts relaxed to a form in which a new Cl–Si bond has formed. So no path was sought.", "run_times": ["search over shapes, conformers and spins, with the learned potential OrbMol-v2, 3 runs (6 to 14 atoms): 16 to 74 s each on 4 vCPUs (AMD EPYC, Intel Xeon).", "ωB97X-D3(BJ) relaxations and vibrations, and single points in four functionals, in PySCF (6 atoms): 356 s on 8 vCPUs (AMD EPYC).", "ωB97X-D3(BJ) relaxations and vibrations, and single points in four functionals, in PySCF (8 atoms): 60 s on 4 vCPUs (AMD EPYC).", "ωB97X-D3(BJ) relaxations and vibrations, and single points in four functionals, in PySCF (14 atoms): 2,173 s on 16 vCPUs (AMD EPYC)."]}